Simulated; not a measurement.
{"formula": "Ba3GaO", "space_group": "Pnma", "property": "a calculation that gave no result", "of": {"calculation": "the Boltzmann equation for a metal", "settings": {"spin-orbit": false, "functional": "r2SCAN"}}, "method": {"name": "An attempt at harmonic phonons and their coupling to the electrons by linear response in r²SCAN, without spin–orbit coupling, and then at the Boltzmann equation", "program": "dft"}, "structure": {"cell": {"a": 7.641, "b": 10.701, "c": 7.594}, "sites": [["Ba", "4c", 0.005, 0.25, 0.072], ["Ba", "8d", 0.2369, 0.0361, 0.7352], ["Ga", "4c", 0.4851, 0.25, 0.9916], ["O", "4a", 0, 0, 0]], "relaxed_in": "r²SCAN+rVV10", "starting_structure": "a guess, made by putting other elements into another crystal's structure, and relaxing or resizing it with learned potentials"}, "ground_state": {"method": "r²SCAN+rVV10", "program": "dft", "energy_above_hull_meV_per_atom": 0, "magnetic_order": "none"}, "notes_on_the_results": {"notes": ["No value is given. The calculation needed more memory than a run is given here. For the linear response, the crystal was first relaxed again in r²SCAN, where its volume is 2.0% larger. The second relaxation and the linear response have no dispersion forces."]}, "run_times": {"this_calculation": ["r²SCAN single point (20 atoms, 3×3×3 k-mesh): 18 s on 4 vCPUs (Intel Xeon).", "r²SCAN single point (20 atoms, 150 k-points): 27 s on 16 vCPUs (Intel Xeon).", "r²SCAN relaxation (20 atoms, 72 k-points, 5 steps): 34 s on 16 vCPUs (Intel Xeon).", "r²SCAN DFPT electron–phonon coupling with its ground state, Boltzmann resistivity and Eliashberg equations, out of memory (20 atoms, 108 k-points, 4-point q-mesh): 7.8 h on 60 vCPUs (Intel Xeon).", "r²SCAN DFPT electron–phonon coupling with its ground state, Boltzmann resistivity and Eliashberg equations, out of memory (20 atoms, 108 k-points, 4-point q-mesh): 2.7 h on 60 vCPUs (Intel Xeon).", "Together these used 631 vCPU-hours."]}}